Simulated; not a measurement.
{"material": "Pnma PrScO₃(101) on Fm-3m RbH(100)", "family": "junctions of semiconductors and insulators", "design": {"substrate": "RbH", "film": "PrScO3", "fit": 1}, "method": "One abrupt interface between two stoichiometric slabs in vacuum, at 0 K, with the film strained to the substrate. Indices are on the axes of each space group's standard setting. Each crystal was relaxed beforehand in r²SCAN+rVV10 in VASP. The learned potential PET-MAD ranked its faces and endings, and with D3 chose the arrangement, and but for magnetic metals and some other magnets set the film's thinning and inner displacements and each slab's far face, which DFT holds as they are. r²SCAN+rVV10 in our DFT code (PAW, 480 eV, dipole correction) relaxed up to 6 Å on each side of the interface, and the same atoms of each slab alone, for up to three pairs of endings. The values are those of the pair with the highest work of separation less the cost of its two cuts, which is the potential's less what the bare slabs gain in DFT. Band edges are those of the unstrained bulk crystals in HSE06, plus any spin–orbit shift from r²SCAN in VASP, lined up by the atoms' potentials in each slab's middle, and followed to the interface along any field there.", "check_against_measurements": {"summary": "The valence offsets were compared with published measurements on 103 pairs, whatever face was measured, and the conduction offsets on 40, many of them derived from measured gaps. They were 0.91 and 0.93 eV off (root mean square). Half of the valence offsets were within 0.38 eV, but 19 missed by over 1 eV, and the worst by 3.9 eV. Sorted afterwards, those with a face that is said to be made neutral by a partly filled plane, or with a warning of a field, did no better than predicting no change, and those with a gap of over 6 eV were about 1.2 eV off. The work and the dipole are unchecked. About a fifth of the library was added after this comparison: most of its magnets, ordered alloys and semimetals, every crystal of over 24 atoms, and those with Pr, Nd or a noble gas.", "properties": {"valence offset": {"bar": "missed, with a mean error in a change of 0.92 eV, against a bar of 0.35 and 1.76 for predicting no change", "least_change_taken_as_resolved": "0.95 eV"}, "conduction offset": {"bar": "missed, with a mean error in a change of 0.70 eV, against a bar of 0.35 and 1.42 for predicting no change", "least_change_taken_as_resolved": "0.95 eV"}}}, "known_limit": "Our DFT code often warns that a k-mesh, which is shifted off Γ, lacks the crystal's symmetry. For 107 bulk crystals with that warning, the HSE06 gaps were within 0.1 eV of VASP's. Its effect on the slabs is untested.", "warnings": ["The 4f electrons of Pr are held in the core, as for a trivalent atom, by pslibrary's PAW files with an added f projector that was set by agreement with VASP.", "In real PrScO₃, 4f levels can lie inside this gap, which may then be narrower by over 1 eV, with a higher valence edge, and neither code has them.", "Nothing tests how far the two crystals would react in time, or whether this interface could be grown. Other faces, endings or oxygen contents can give very different values."], "caution": "Some of these results are doubtful; see the notes after them.", "substrate": {"formula": "RbH", "space_group": "Fm-3m", "lattice_lengths_A": [5.961, 5.961, 5.961], "face": "(100)", "cells_in_the_ending": 1, "outer_planes_before_relaxing": "RbH, RbH at 3.0 Å", "on_the_relaxed_bare_face": "each element's outermost atom lies at a depth of 0.0 Å for Rb and 0.1 Å for H", "hse06_gap_eV": 3.9, "r2scan_rvv10_gap_without_spin_orbit_coupling_eV": 3.24, "spin_orbit_coupling_included": true, "bare_ionisation_energy_eV": 4.0, "bare_electron_affinity_eV": 0.09}, "film": {"formula": "PrScO3", "space_group": "Pnma", "lattice_lengths_A": [5.805, 8.038, 5.608], "face": "(101)", "cells_in_the_ending": 1, "outer_planes_before_relaxing": "O₃, Sc₄O at 0.5 Å, O₃ at 0.9 Å, Pr₂O₄ at 2.3 Å (the cut goes through a plane of O₄, and leaves it partly filled, with O₃)", "on_the_relaxed_bare_face": "each element's outermost atom lies at a depth of 0.0 Å for O, 0.2 Å for Sc and 1.8 Å for Pr", "note": "The lattice lengths are the unstrained crystal's, and the bare levels the strained film's.", "hse06_gap_eV": 6.07, "r2scan_rvv10_gap_without_spin_orbit_coupling_eV": 4.87, "spin_orbit_coupling_included": true, "bare_ionisation_energy_eV": 6.04, "bare_electron_affinity_eV": -0.03}, "fit": "1 cell of PrScO₃(101) on 4 of RbH(100), with [10-1] along [011], in 71.1 Å² and 156 atoms; the film is strained by +4.9% and +4.4% in the plane and −3.2% along its normal", "values": {"valence_offset_eV": -1.04, "conduction_offset_eV": 1.12, "work_of_separation_J_per_m2": 1.3, "shortest_distance_across_A": 2.1, "interface_dipole_eV": 1.0, "alignment": "straddling (type I), with the lower conduction edge in RbH and the higher valence edge in RbH"}, "standard_errors": {}, "definitions": {"valence_offset_eV": "The film's valence edge less the substrate's.", "conduction_offset_eV": "The film's conduction edge less the substrate's.", "work_of_separation_J_per_m2": "The energy to part the interface into two relaxed slabs, with the film still strained.", "shortest_distance_across_A": "The shortest distance between an atom of the substrate and one of the film.", "interface_dipole_eV": "How far joining raises the film's levels against the substrate's, from where a common vacuum level puts them."}, "search": ["the learned potential PET-MAD, with D3's dispersion, relaxed 30 placings of 3 pairs of endings, and has a work of separation of 1.37 J/m² for this one", "RbH ends, before relaxing and in one cell of its face, in RbH, RbH at 3.0 Å", "PrScO₃ ends, before relaxing and in one cell of its face, in O₃, Sc₄O at 0.5 Å, O₃ at 0.9 Å, Pr₂O₄ at 2.3 Å (the cut goes through a plane of O₄, and leaves it partly filled, with O₃)", "the potential has no spin, and was given La in place of Pr"], "other_endings": ["in the same DFT with PrScO₃ ending in O, Pr₂O₄ at 1.4 Å, Pr₂ at 1.7 Å, O₄ at 3.1 Å (the cut goes through a plane of O₄, and leaves it partly filled, with O), which ranks 0.29 J/m² behind: valence offset −0.99 eV, conduction offset +1.17 eV, dipole +1.75 eV and work of separation 1.01 J/m², with a bare ionisation energy of 6.74 eV for PrScO₃ and Pr–H nearest across (its joined cell's furthest atom, of Pr, moved 1.09 Å; less sure, for a rearranged bare slab)", "in the same DFT with PrScO₃ ending in Pr₂O₂, O₄ at 1.6 Å, Sc₄O at 2.1 Å, O₃ at 2.5 Å (the cut goes through a plane of Pr₄O₄, and leaves it partly filled, with Pr₂O₂), which ranks 0.49 J/m² behind: valence offset −0.89 eV, conduction offset +1.28 eV, dipole +1.14 eV and work of separation 0.72 J/m², with a bare ionisation energy of 6.03 eV for PrScO₃ and Pr–H nearest across (its joined cell's furthest atom, of Rb, moved 2.61 Å; less sure, for a rearranged joined cell and the start of a reaction or of mixing)"], "bonding": "shortest distance across 2.10 Å (Sc–H, the film's atom first); contacts within 1.17 times their covalent radii and 0.7 Å of both atoms' shortest: Sc–H 5.6 per nm² at 2.10–2.16 Å, O–Rb 15.5 per nm² at 2.70–3.28 Å", "structure": {"cell_A": [[8.43, 0.0, 0.0], [0.0, 8.43, 0.0], [0.0, 0.0, 51.84]], "symbols": "Rb H Rb H Rb H Rb H Rb H Rb H Rb H Rb H Rb H Rb H Rb H Rb H Rb H Rb H Rb H Rb H Rb H Rb H Rb H Rb H Rb H Rb H Rb H Rb H Rb H Rb H Rb H Rb H O Pr Pr O O O O Pr Pr O O O O Sc Sc Sc Sc O O O O Pr Pr O O O O Pr Pr O O O O Sc Sc Sc Sc O O O O Pr Pr O O O O Pr Pr O O O O Sc Sc Sc Sc O O O O Pr Pr O O O O Pr Pr O O O O Sc Sc Sc Sc O O O O Pr Pr O O O O Pr Pr O O O O Sc Sc Sc Sc O O O", "substrate_atoms": 56, "positions_from_the_learned_potential_A": [[8.43, 8.43, 6.54], [2.1, 2.1, 6.61], [2.12, 2.12, 9.52], [8.43, 0.0, 9.5], [0.0, 0.0, 12.5], [2.11, 2.11, 12.5], [2.11, 2.11, 15.48], [0.0, 0.0, 15.48], [0.0, 0.0, 18.46], [2.11, 2.11, 18.46], [2.11, 2.09, 21.43], [0.01, 8.42, 21.42], [8.41, 8.42, 24.41], [2.18, 1.96, 24.45], [8.43, 4.21, 6.54], [2.1, 6.32, 6.61], [2.12, 6.33, 9.52], [8.43, 4.22, 9.5], [0.0, 4.21, 12.5], [2.11, 6.32, 12.5], [2.11, 6.32, 15.48], [0.0, 4.21, 15.48], [0.0, 4.21, 18.46], [2.11, 6.32, 18.46], [2.11, 6.32, 21.43], [0.01, 4.2, 21.37], [8.3, 4.21, 24.3], [2.18, 6.45, 24.45], [4.21, 8.43, 6.54], [6.32, 2.1, 6.61], [6.33, 2.12, 9.52], [4.21, 0.0, 9.5], [4.21, 0.0, 12.5], [6.32, 2.11, 12.5], [6.32, 2.11, 15.48], [4.21, 0.0, 15.48], [4.21, 0.0, 18.46], [6.32, 2.11, 18.46], [6.32, 2.08, 21.39], [4.2, 8.42, 21.39], [4.3, 8.42, 24.38], [6.3, 1.99, 24.27], [4.21, 4.21, 6.54], [6.32, 6.32, 6.61], [6.33, 6.33, 9.52], [4.21, 4.22, 9.5], [4.21, 4.21, 12.5], [6.32, 6.32, 12.5], [6.32, 6.32, 15.48], [4.21, 4.21, 15.48], [4.21, 4.21, 18.46], [6.32, 6.32, 18.46], [6.32, 6.33, 21.39], [4.21, 4.2, 21.4], [4.26, 4.21, 24.31], [6.3, 6.41, 24.27], [6.39, 8.43, 45.3], [8.24, 8.42, 44.1], [4.69, 0.02, 44.12], [5.95, 5.67, 43.91], [5.91, 2.72, 43.91], [0.96, 6.34, 44.05], [0.97, 2.07, 44.05], [4.22, 4.22, 43.75], [8.1, 4.22, 43.72], [2.05, 4.21, 42.49], [3.8, 6.8, 42.42], [3.79, 1.62, 42.38], [6.39, 8.43, 42.41], [1.74, 2.13, 42.16], [5.94, 2.19, 41.95], [5.94, 6.24, 41.95], [1.75, 6.29, 42.16], [5.23, 4.21, 41.64], [7.95, 5.78, 41.68], [7.94, 2.65, 41.69], [1.26, 8.42, 41.74], [3.71, 8.42, 40.4], [7.79, 8.42, 40.21], [2.1, 5.88, 40.09], [2.08, 2.55, 40.09], [5.58, 6.9, 40.05], [5.6, 1.51, 40.05], [8.32, 4.22, 39.91], [3.82, 4.2, 39.78], [6.22, 4.22, 38.69], [8.08, 6.74, 38.51], [8.11, 1.62, 38.46], [2.35, 0.01, 38.39], [6.0, 2.1, 38.11], [1.78, 2.1, 38.11], [1.78, 6.32, 38.11], [6.0, 6.31, 38.11], [1.22, 4.2, 37.83], [3.91, 5.88, 37.72], [3.89, 2.57, 37.76], [5.78, 8.42, 37.53], [8.07, 8.4, 36.45], [3.71, 8.41, 36.33], [6.52, 5.86, 36.16], [6.41, 2.67, 36.17], [1.41, 6.77, 36.16], [1.52, 1.54, 36.15], [4.22, 4.22, 35.99], [8.28, 4.24, 35.87], [2.15, 4.22, 34.78], [4.01, 6.74, 34.6], [4.04, 1.62, 34.55], [6.71, 0.01, 34.49], [1.93, 2.1, 34.2], [6.14, 2.1, 34.2], [6.14, 6.32, 34.21], [1.93, 6.31, 34.21], [5.58, 4.2, 33.92], [8.27, 5.88, 33.81], [8.25, 2.57, 33.86], [1.71, 8.42, 33.63], [4.0, 8.4, 32.54], [8.07, 8.41, 32.43], [2.45, 5.86, 32.26], [2.34, 2.67, 32.26], [5.77, 6.77, 32.25], [5.88, 1.54, 32.24], [0.15, 4.22, 32.08], [4.21, 4.24, 31.96], [6.57, 4.2, 30.79], [8.38, 6.8, 30.59], [8.39, 1.6, 30.57], [2.71, 0.01, 30.59], [6.26, 2.07, 30.33], [2.1, 2.07, 30.29], [2.1, 6.36, 30.28], [6.25, 6.35, 30.31], [1.45, 4.23, 29.99], [4.16, 5.82, 29.98], [4.17, 2.61, 30.02], [6.04, 8.41, 29.78], [8.28, 0.01, 28.51], [4.1, 8.43, 28.35], [6.55, 5.85, 28.38], [6.55, 2.55, 28.38], [1.9, 7.02, 28.3], [1.9, 1.43, 28.31], [4.55, 4.2, 28.19], [8.29, 4.21, 28.15], [2.31, 4.21, 26.91], [4.19, 6.57, 26.68], [4.18, 1.85, 26.68], [6.56, 8.42, 26.74], [2.12, 2.28, 26.53], [6.37, 2.07, 26.41], [6.37, 6.34, 26.41], [2.11, 6.15, 26.53], [6.11, 4.21, 26.28], [0.05, 6.11, 26.4], [0.06, 2.3, 26.4]], "relaxed_positions_A": [[8.43, 8.43, 6.54], [2.1, 2.1, 6.61], [2.12, 2.12, 9.52], [8.43, 0.0, 9.5], [0.0, 0.0, 12.5], [2.11, 2.11, 12.5], [2.11, 2.11, 15.48], [0.0, 0.0, 15.48], [0.0, 0.0, 18.46], [2.11, 2.11, 18.46], [2.11, 2.09, 21.45], [0.02, 8.42, 21.42], [8.42, 8.42, 24.44], [2.2, 1.96, 24.48], [8.43, 4.21, 6.54], [2.1, 6.32, 6.61], [2.12, 6.33, 9.52], [8.43, 4.22, 9.5], [0.0, 4.21, 12.5], [2.11, 6.32, 12.5], [2.11, 6.32, 15.48], [0.0, 4.21, 15.48], [0.0, 4.21, 18.46], [2.11, 6.32, 18.46], [2.11, 6.33, 21.45], [0.02, 4.21, 21.37], [8.28, 4.2, 24.29], [2.2, 6.46, 24.49], [4.21, 8.43, 6.54], [6.32, 2.1, 6.61], [6.33, 2.12, 9.52], [4.21, 0.0, 9.5], [4.21, 0.0, 12.5], [6.32, 2.11, 12.5], [6.32, 2.11, 15.48], [4.21, 0.0, 15.48], [4.21, 0.0, 18.46], [6.32, 2.11, 18.46], [6.33, 2.08, 21.39], [4.21, 8.42, 21.39], [4.32, 8.42, 24.41], [6.3, 1.99, 24.28], [4.21, 4.21, 6.54], [6.32, 6.32, 6.61], [6.33, 6.33, 9.52], [4.21, 4.22, 9.5], [4.21, 4.21, 12.5], [6.32, 6.32, 12.5], [6.32, 6.32, 15.48], [4.21, 4.21, 15.48], [4.21, 4.21, 18.46], [6.32, 6.32, 18.46], [6.33, 6.34, 21.39], [4.22, 4.21, 21.4], [4.26, 4.21, 24.32], [6.3, 6.42, 24.28], [6.37, 8.43, 45.29], [8.23, 8.43, 44.08], [4.67, 0.03, 44.1], [5.93, 5.67, 43.89], [5.89, 2.72, 43.89], [0.94, 6.34, 44.04], [0.95, 2.07, 44.04], [4.2, 4.22, 43.74], [8.08, 4.22, 43.7], [2.03, 4.21, 42.47], [3.78, 6.8, 42.4], [3.77, 1.62, 42.36], [6.37, 8.43, 42.4], [1.72, 2.14, 42.14], [5.92, 2.19, 41.93], [5.92, 6.24, 41.94], [1.73, 6.29, 42.15], [5.22, 4.21, 41.62], [7.93, 5.78, 41.67], [7.93, 2.66, 41.67], [1.24, 8.43, 41.72], [3.69, 8.43, 40.38], [7.77, 8.42, 40.2], [2.08, 5.89, 40.07], [2.06, 2.55, 40.08], [5.56, 6.91, 40.04], [5.58, 1.51, 40.03], [8.3, 4.22, 39.9], [3.8, 4.21, 39.76], [6.2, 4.22, 38.67], [8.06, 6.74, 38.49], [8.09, 1.63, 38.44], [2.33, 0.01, 38.37], [5.98, 2.11, 38.09], [1.76, 2.1, 38.09], [1.76, 6.32, 38.1], [5.98, 6.32, 38.1], [1.2, 4.2, 37.81], [3.89, 5.88, 37.7], [3.87, 2.57, 37.75], [5.76, 8.42, 37.52], [8.05, 8.4, 36.43], [3.69, 8.41, 36.32], [6.5, 5.86, 36.14], [6.39, 2.67, 36.15], [1.39, 6.78, 36.14], [1.5, 1.54, 36.13], [4.2, 4.23, 35.97], [8.26, 4.24, 35.85], [2.13, 4.22, 34.77], [4.0, 6.74, 34.59], [4.02, 1.63, 34.53], [6.69, 0.01, 34.47], [1.91, 2.11, 34.19], [6.12, 2.1, 34.19], [6.12, 6.32, 34.19], [1.91, 6.32, 34.19], [5.56, 4.2, 33.91], [8.25, 5.88, 33.79], [8.23, 2.57, 33.84], [1.69, 8.42, 33.61], [3.98, 8.4, 32.53], [8.05, 8.41, 32.41], [2.43, 5.86, 32.24], [2.32, 2.67, 32.24], [5.75, 6.78, 32.23], [5.86, 1.54, 32.23], [0.13, 4.23, 32.06], [4.19, 4.24, 31.95], [6.54, 4.2, 30.82], [8.36, 6.82, 30.58], [8.38, 1.59, 30.57], [2.72, 0.01, 30.57], [6.24, 2.08, 30.33], [2.08, 2.07, 30.28], [2.09, 6.36, 30.26], [6.23, 6.35, 30.31], [1.41, 4.24, 29.98], [4.15, 5.82, 29.96], [4.16, 2.62, 30.0], [6.01, 8.41, 29.77], [8.26, 0.01, 28.57], [4.06, 8.43, 28.38], [6.56, 5.82, 28.39], [6.57, 2.57, 28.39], [1.87, 7.04, 28.31], [1.88, 1.41, 28.32], [4.57, 4.2, 28.18], [8.31, 4.2, 28.11], [2.34, 4.21, 26.98], [4.19, 6.55, 26.74], [4.19, 1.86, 26.74], [6.58, 8.42, 26.76], [2.13, 2.29, 26.56], [6.38, 2.07, 26.43], [6.38, 6.34, 26.44], [2.13, 6.13, 26.56], [6.12, 4.2, 26.27], [0.07, 6.06, 26.42], [0.07, 2.34, 26.42]], "largest_force_eV_per_A": 0.024}, "notes_on_the_results": {"warnings": ["In the slab of PrScO₃, the elements' potentials have shifted from the bulk's by amounts that differ by 0.37 eV, and their mean places its edges.", "PrScO₃'s bare levels, and so the dipole, are those of its partly filled plane, and may be far from a real surface's. So may the line-up, where the crystals hardly bond."]}, "run_times": ["structure search with the learned potential PET-MAD and D3 (156 atoms): 585 s on 16 vCPUs (AMD EPYC).", "r²SCAN+rVV10 potentials and edges of a bulk crystal in our DFT code, 2 runs (2 to 20 atoms): 5 to 6 s each on 16 vCPUs (AMD EPYC).", "HSE06 band edges of a bulk crystal in our DFT code (2 atoms): 5 s on 16 vCPUs (AMD EPYC).", "HSE06 band edges of a bulk crystal in our DFT code (20 atoms): 122 s on 60 vCPUs (AMD EPYC).", "r²SCAN+rVV10 relaxation of a slab in our DFT code, 7 runs (56 to 156 atoms): 27 to 495 s each on 16 vCPUs (AMD EPYC, Intel Xeon).", "r²SCAN+rVV10 single point of a slab in our DFT code, 7 runs (56 to 156 atoms): 51 to 390 s each on 16 vCPUs (AMD EPYC, Intel Xeon)."]}